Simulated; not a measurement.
{"formula": "RaCuOsO5", "space_group": "C2/c", "property": "Bader charges", "method": {"name": "r²SCAN+U (U = 3 eV on Cu), with Bader's analysis of the density", "program": "our DFT code", "known_error": "In our tests on over 100 crystals, our DFT code's and VASP's mean charges of an element differed by 0.01 e in the median, and by about 0.3 e at most, in perchlorates, where our DFT code's match a calculation with all the electrons."}, "notes": ["A Bader charge is not an oxidation state: in a salt it's usually smaller, and in an alloy it also counts how the atoms share the space.", "Our own script averages the atoms' charges, and gives any maximum of the density on a bond between two like atoms of a non-metal or metalloid to those atoms.", "Electrons between the atoms, as in an electride, count as an atom's unless the density has a maximum there.", "The values leave out spin–orbit coupling.", "The remaining notes are on the crystal's structure and ground state.", "Nearly all the compounds of Ra from which the hull is built are copies of like elements' compounds, so a missing competing phase is likelier than usual.", "r²SCAN+U can choose the wrong magnetic order, or give one to a crystal that really has none."], "caution": "The crystal's structure or ground state is in some doubt; see the notes after the results.", "structure": {"cell": {"a": 6.739, "b": 9.639, "c": 7.338, "beta": 107.78}, "sites": [["Ra", "4e", 0, 0.3398, 0.25], ["Cu", "4e", 0, 0.6881, 0.25], ["Os", "4a", 0, 0, 0], ["O", "4e", 0, 0.0498, 0.25], ["O", "8f", 0.087, 0.1793, 0.5847], ["O", "8f", 0.22, 0.4376, 0.9351]], "relaxed_in": "r²SCAN+U (U = 3 eV on Cu)", "starting_structure": "a guess, made by putting other elements into another crystal's structure, with its cell estimated from like compounds, by learned potentials and a fit to DFT's volumes"}, "values": {"mean_charges_e": {"Ra": 1.7, "Cu": 0.9, "Os": 2.68, "O": -1.06}, "mean_basin_volumes_Å3": {"Ra": 25.6, "Cu": 13.1, "Os": 9.6, "O": 13.0}}, "ground_state": {"method": "r²SCAN+U", "program": "our DFT code", "energy_above_hull_meV_per_atom": 52, "magnetic_order": "antiferromagnetic"}, "notes_on_the_results": {"notes": ["The remaining notes are on the crystal's structure and ground state.", "The crystal comes out as a metal with its U, which suits insulators: a U favours moments, and an order of charges or orbitals that would open a gap can be missed.", "Spin–orbit coupling takes the ground state's density of states at the Fermi level from 0.19 to 0.28 per eV per atom."]}, "run_times": {"this_property": ["Our DFT code, r²SCAN+U single point with Bader charges (32 atoms, 216 k-points, spin-polarised): 2.3 min on 16 vCPUs (Intel Xeon)."]}}